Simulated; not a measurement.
{"material": "P2₁ HfZrO₄(001) [ferroelectric hafnia (100)] on Cmcm Ca₃VN₃(100)", "family": "junctions of semiconductors and insulators", "design": {"substrate": "Ca3VN3", "film": "HfZrO4 P2_1", "fit": 1}, "method": "One abrupt interface between two stoichiometric slabs in vacuum, at 0 K, with the film strained to the substrate. Indices are on the axes of each space group's standard setting. Each crystal was relaxed beforehand in r²SCAN+rVV10 in VASP. The learned potential PET-MAD ranked its faces and endings, and with D3 chose the arrangement, and but for magnetic metals and some other magnets set the film's thinning and inner displacements and each slab's far face, which DFT holds as they are. r²SCAN+rVV10 in our DFT code (PAW, 480 eV, dipole correction) relaxed up to 6 Å on each side of the interface, and the same atoms of each slab alone, for up to three pairs of endings. The values are those of the pair with the highest work of separation less the cost of its two cuts, which is the potential's less what the bare slabs gain in DFT. Band edges are those of the unstrained bulk crystals in HSE06, plus any spin–orbit shift from r²SCAN in VASP, lined up by the atoms' potentials in each slab's middle, and followed to the interface along any field there.", "check_against_measurements": {"summary": "The valence offsets were compared with published measurements on 103 pairs, whatever face was measured, and the conduction offsets on 40, many of them derived from measured gaps. They were 0.91 and 0.93 eV off (root mean square). Half of the valence offsets were within 0.38 eV, but 19 missed by over 1 eV, and the worst by 3.9 eV. Sorted afterwards, those with a face that is said to be made neutral by a partly filled plane, or with a warning of a field, did no better than predicting no change, and those with a gap of over 6 eV were about 1.2 eV off. The work and the dipole are unchecked. About a fifth of the library was added after this comparison: most of its magnets, ordered alloys and semimetals, every crystal of over 24 atoms, and those with Pr, Nd or a noble gas.", "properties": {"valence offset": {"bar": "missed, with a mean error in a change of 0.92 eV, against a bar of 0.35 and 1.76 for predicting no change", "least_change_taken_as_resolved": "0.95 eV"}, "conduction offset": {"bar": "missed, with a mean error in a change of 0.70 eV, against a bar of 0.35 and 1.42 for predicting no change", "least_change_taken_as_resolved": "0.95 eV"}}}, "warnings": ["Under this face, HfZrO₄'s ordered cell has planes with unlike shares of Hf and Zr, where a random alloy's are alike. So its bare levels and the values belong to this ordering and ending, and needn't be the alloy's.", "HfZrO₄ is a small ordered cell, which stands for a crystal whose mixed atoms are usually disordered. Its gap and band edges may differ from a random one's by a few tenths of an eV.", "Nothing tests how far the two crystals would react in time, or whether this interface could be grown. Other faces, endings or oxygen contents can give very different values."], "caution": "Some of these results are doubtful; see the notes after them.", "substrate": {"formula": "Ca3VN3", "space_group": "Cmcm", "lattice_lengths_A": [8.495, 10.317, 5.046], "face": "(100)", "cells_in_the_ending": 1, "outer_planes_before_relaxing": "Ca₂N₂, Ca₂V₂N₂ at 1.8 Å", "on_the_relaxed_bare_face": "each element's outermost atom lies at a depth of 0.0 Å for Ca, 0.3 Å for N and 1.8 Å for V", "hse06_gap_eV": 1.91, "r2scan_rvv10_gap_without_spin_orbit_coupling_eV": 1.05, "spin_orbit_coupling_included": false, "bare_ionisation_energy_eV": 2.72, "bare_electron_affinity_eV": 0.81}, "film": {"formula": "HfZrO4", "space_group": "P2_1", "lattice_lengths_A": [5.039, 5.06, 5.247], "face": "(001)", "cells_in_the_ending": 1, "outer_planes_before_relaxing": "O, O at 0.5 Å, Hf at 1.0 Å, Hf at 1.4 Å (the cut goes through a plane of O₂, and leaves it partly filled, with O)", "on_the_relaxed_bare_face": "each element's outermost atom lies at a depth of 0.0 Å for O, 0.9 Å for Hf and 3.5 Å for Zr", "note": "The lattice lengths are the unstrained crystal's, and the bare levels the strained film's.", "hse06_gap_eV": 5.72, "r2scan_rvv10_gap_without_spin_orbit_coupling_eV": 4.6, "spin_orbit_coupling_included": true, "bare_ionisation_energy_eV": 8.75, "bare_electron_affinity_eV": 3.03}, "fit": "2 cells of HfZrO₄(001) on 1 of Ca₃VN₃(100), with [100] along [001], in 52.1 Å² and 180 atoms; the film is strained by +1.9% and +0.1% in the plane and −0.4% along its normal", "values": {"valence_offset_eV": -4.42, "conduction_offset_eV": -0.61, "work_of_separation_J_per_m2": 1.69, "shortest_distance_across_A": 2.06, "interface_dipole_eV": 1.61, "alignment": "staggered (type II), with the lower conduction edge in HfZrO₄ and the higher valence edge in Ca₃VN₃"}, "standard_errors": {}, "definitions": {"valence_offset_eV": "The film's valence edge less the substrate's.", "conduction_offset_eV": "The film's conduction edge less the substrate's.", "work_of_separation_J_per_m2": "The energy to part the interface into two relaxed slabs, with the film still strained.", "shortest_distance_across_A": "The shortest distance between an atom of the substrate and one of the film.", "interface_dipole_eV": "How far joining raises the film's levels against the substrate's, from where a common vacuum level puts them."}, "search": ["the learned potential PET-MAD, with D3's dispersion, relaxed 32 placings of 2 pairs of endings, and has a work of separation of 1.92 J/m² for this one", "Ca₃VN₃ ends, before relaxing and in one cell of its face, in Ca₂N₂, Ca₂V₂N₂ at 1.8 Å", "HfZrO₄ ends, before relaxing and in one cell of its face, in O, O at 0.5 Å, Hf at 1.0 Å, Hf at 1.4 Å (the cut goes through a plane of O₂, and leaves it partly filled, with O)", "HfZrO₄'s indices are on its ordered cell's axes, and its (001) is the (100) face of its parent ferroelectric hafnia", "HfZrO₄ is chiral, and the search may have laid it in either hand"], "other_endings": ["in the same DFT with HfZrO₄ ending in O, O at 0.5 Å, Zr at 1.1 Å, Zr at 1.4 Å (the cut goes through a plane of O₂, and leaves it partly filled, with O), which ranks 0.13 J/m² behind: valence offset −4.12 eV, conduction offset −0.31 eV, dipole +1.75 eV and work of separation 1.57 J/m², with a bare ionisation energy of 8.58 eV for HfZrO₄ and Zr–N nearest across (its joined cell's furthest atom, of O, moved 1.33 Å; less sure, for a rearranged joined cell and the start of a reaction or of mixing)"], "bonding": "shortest distance across 2.06 Å (Hf–N, the film's atom first); contacts within 1.17 times their covalent radii and 0.7 Å of both atoms' shortest: Hf–N 3.8 per nm² at 2.06–2.12 Å, O–Ca 13.4 per nm² at 2.25–2.75 Å", "structure": {"cell_A": [[5.046, 0.0, 0.0], [0.0, 10.317, 0.0], [0.0, 0.0, 60.48]], "symbols": "Ca Ca N N Ca Ca V V N N N N Ca Ca Ca Ca N N Ca Ca V V N N N N Ca Ca Ca Ca N N Ca Ca V V N N N N Ca Ca Ca Ca N N Ca Ca V V N N N N Ca Ca Ca Ca N N Ca Ca V V N N N N Ca Ca Ca Ca N N Ca Ca V V N N N N Ca Ca O O Zr Zr O O O O Hf Hf O O O O Zr Zr O O O O Hf Hf O O O O Zr Zr O O O O Hf Hf O O O O Zr Zr O O O O Hf Hf O O O O Zr Zr O O O O Hf Hf O O O O Zr Zr O O O O Hf Hf O O O O Zr Zr O O O O Hf Hf O O O O Zr Zr O O O O Hf Hf O O", "substrate_atoms": 84, "positions_from_the_learned_potential_A": [[3.78, 1.05, 7.11], [1.25, 9.26, 7.12], [3.77, 9.15, 7.4], [1.25, 1.17, 7.4], [1.26, 6.21, 9.02], [3.78, 4.1, 9.03], [1.26, 2.07, 8.93], [3.78, 8.24, 8.93], [1.25, 3.87, 9.02], [3.77, 6.44, 9.02], [1.26, 1.3, 10.57], [3.78, 9.01, 10.58], [1.26, 9.14, 10.74], [3.78, 1.16, 10.74], [3.78, 6.37, 11.38], [1.26, 3.95, 11.38], [3.78, 3.89, 11.53], [1.25, 6.43, 11.53], [1.26, 1.12, 13.15], [3.78, 9.2, 13.15], [1.26, 7.19, 13.15], [3.78, 3.12, 13.15], [1.26, 9.01, 13.15], [3.78, 1.31, 13.15], [1.26, 6.44, 14.8], [3.78, 3.88, 14.8], [1.26, 3.97, 14.97], [3.78, 6.35, 14.97], [3.78, 1.19, 15.59], [1.26, 9.12, 15.59], [3.78, 9.03, 15.76], [1.26, 1.28, 15.76], [1.26, 6.28, 17.4], [3.78, 4.04, 17.4], [1.26, 2.03, 17.4], [3.78, 8.28, 17.4], [1.26, 3.85, 17.4], [3.78, 6.47, 17.4], [1.26, 1.28, 19.05], [3.78, 9.03, 19.05], [1.26, 9.12, 19.22], [3.78, 1.19, 19.22], [3.78, 6.35, 19.83], [1.26, 3.97, 19.83], [3.78, 3.88, 20.01], [1.26, 6.44, 20.01], [1.26, 1.12, 21.65], [3.78, 9.2, 21.65], [1.26, 7.19, 21.65], [3.78, 3.12, 21.65], [1.26, 9.01, 21.65], [3.78, 1.31, 21.65], [1.26, 6.44, 23.29], [3.78, 3.88, 23.29], [1.26, 3.97, 23.47], [3.78, 6.35, 23.47], [3.78, 1.19, 24.08], [1.26, 9.12, 24.08], [3.78, 9.03, 24.25], [1.26, 1.28, 24.25], [1.26, 6.28, 25.9], [3.78, 4.04, 25.9], [1.26, 2.03, 25.9], [3.78, 8.28, 25.9], [1.26, 3.85, 25.9], [3.78, 6.47, 25.9], [1.27, 1.29, 27.51], [3.79, 9.04, 27.47], [1.27, 9.16, 27.78], [3.79, 1.1, 27.77], [3.79, 6.47, 28.3], [1.25, 3.96, 28.34], [3.76, 3.91, 28.67], [1.25, 6.5, 28.44], [1.28, 1.0, 30.32], [3.84, 9.33, 30.91], [1.29, 7.22, 30.09], [3.75, 3.01, 30.23], [1.33, 8.98, 30.13], [3.83, 1.26, 30.09], [1.4, 6.24, 31.6], [3.58, 3.75, 31.93], [1.18, 3.89, 31.87], [3.9, 6.04, 31.66], [2.49, 10.21, 53.37], [0.03, 7.49, 53.2], [1.32, 8.91, 52.42], [3.77, 6.27, 52.28], [4.84, 9.86, 51.58], [2.47, 7.62, 51.33], [2.42, 10.18, 50.78], [4.87, 7.23, 50.47], [3.74, 8.89, 49.86], [1.34, 6.28, 49.55], [0.3, 9.71, 48.97], [2.71, 7.6, 48.58], [2.71, 10.17, 48.24], [0.37, 7.05, 47.78], [1.35, 8.9, 47.24], [3.71, 6.32, 46.91], [4.7, 9.63, 46.37], [2.35, 7.6, 45.85], [2.34, 10.18, 45.66], [4.73, 7.06, 45.16], [3.7, 8.88, 44.63], [1.36, 6.31, 44.3], [0.34, 9.65, 43.76], [2.73, 7.6, 43.26], [2.72, 10.18, 43.07], [0.37, 7.05, 42.56], [1.35, 8.9, 42.02], [3.71, 6.32, 41.69], [4.7, 9.63, 41.14], [2.35, 7.6, 40.63], [2.34, 10.18, 40.44], [4.73, 7.06, 39.94], [3.7, 8.88, 39.41], [1.36, 6.31, 39.07], [0.34, 9.65, 38.54], [2.73, 7.59, 38.04], [2.72, 10.19, 37.75], [0.35, 7.1, 37.35], [1.35, 8.87, 36.81], [3.75, 6.3, 36.48], [4.98, 10.01, 35.8], [2.54, 7.67, 35.48], [2.48, 10.23, 35.1], [0.02, 7.43, 34.84], [3.86, 8.92, 34.31], [1.49, 6.63, 33.73], [4.98, 9.92, 33.01], [3.02, 7.87, 32.85], [2.49, 5.05, 53.37], [0.03, 2.33, 53.2], [1.32, 3.75, 52.42], [3.77, 1.11, 52.28], [4.84, 4.7, 51.58], [2.47, 2.46, 51.33], [2.42, 5.02, 50.78], [4.87, 2.07, 50.47], [3.74, 3.73, 49.86], [1.34, 1.13, 49.55], [0.3, 4.55, 48.97], [2.71, 2.44, 48.58], [2.71, 5.01, 48.24], [0.37, 1.89, 47.78], [1.35, 3.74, 47.24], [3.71, 1.16, 46.91], [4.7, 4.47, 46.37], [2.35, 2.44, 45.85], [2.34, 5.02, 45.66], [4.73, 1.91, 45.16], [3.7, 3.73, 44.63], [1.36, 1.15, 44.3], [0.34, 4.49, 43.76], [2.73, 2.44, 43.26], [2.72, 5.02, 43.07], [0.37, 1.89, 42.56], [1.35, 3.74, 42.02], [3.71, 1.16, 41.69], [4.7, 4.47, 41.14], [2.35, 2.44, 40.63], [2.34, 5.02, 40.44], [4.73, 1.91, 39.94], [3.7, 3.73, 39.41], [1.36, 1.15, 39.07], [0.34, 4.49, 38.54], [2.7, 2.45, 38.0], [2.67, 5.03, 37.72], [0.31, 1.96, 37.32], [1.28, 3.72, 36.79], [3.63, 1.29, 36.45], [4.7, 4.51, 35.93], [2.28, 2.55, 35.33], [2.48, 5.22, 34.8], [4.62, 2.08, 34.65], [3.76, 3.8, 34.07], [1.06, 0.95, 34.04], [0.1, 5.12, 33.5], [1.63, 1.76, 32.44]], "relaxed_positions_A": [[3.78, 1.05, 7.11], [1.25, 9.26, 7.12], [3.77, 9.15, 7.4], [1.25, 1.17, 7.4], [1.26, 6.21, 9.02], [3.78, 4.1, 9.03], [1.26, 2.07, 8.93], [3.78, 8.24, 8.93], [1.25, 3.87, 9.02], [3.77, 6.44, 9.02], [1.26, 1.3, 10.57], [3.78, 9.01, 10.58], [1.26, 9.14, 10.74], [3.78, 1.16, 10.74], [3.78, 6.37, 11.38], [1.26, 3.95, 11.38], [3.78, 3.89, 11.53], [1.25, 6.43, 11.53], [1.26, 1.12, 13.15], [3.78, 9.2, 13.15], [1.26, 7.19, 13.15], [3.78, 3.12, 13.15], [1.26, 9.01, 13.15], [3.78, 1.31, 13.15], [1.26, 6.44, 14.8], [3.78, 3.88, 14.8], [1.26, 3.97, 14.97], [3.78, 6.35, 14.97], [3.78, 1.19, 15.59], [1.26, 9.12, 15.59], [3.78, 9.03, 15.76], [1.26, 1.28, 15.76], [1.26, 6.28, 17.4], [3.78, 4.04, 17.4], [1.26, 2.03, 17.4], [3.78, 8.28, 17.4], [1.26, 3.85, 17.4], [3.78, 6.47, 17.4], [1.26, 1.28, 19.05], [3.78, 9.03, 19.05], [1.26, 9.12, 19.22], [3.78, 1.19, 19.22], [3.78, 6.35, 19.83], [1.26, 3.97, 19.83], [3.78, 3.88, 20.01], [1.26, 6.44, 20.01], [1.26, 1.12, 21.65], [3.78, 9.2, 21.65], [1.26, 7.19, 21.65], [3.78, 3.12, 21.65], [1.26, 9.01, 21.65], [3.78, 1.31, 21.65], [1.26, 6.44, 23.29], [3.78, 3.88, 23.29], [1.26, 3.97, 23.47], [3.78, 6.35, 23.47], [3.78, 1.19, 24.08], [1.26, 9.12, 24.08], [3.78, 9.03, 24.25], [1.26, 1.28, 24.25], [1.26, 6.28, 25.9], [3.78, 4.04, 25.9], [1.26, 2.03, 25.9], [3.78, 8.28, 25.9], [1.26, 3.85, 25.9], [3.78, 6.47, 25.9], [1.28, 1.3, 27.54], [3.81, 9.02, 27.5], [1.28, 9.14, 27.76], [3.8, 1.08, 27.75], [3.78, 6.52, 28.3], [1.25, 3.96, 28.36], [3.77, 3.95, 28.78], [1.26, 6.5, 28.49], [1.3, 1.02, 30.24], [3.86, 9.31, 30.83], [1.26, 7.23, 30.12], [3.75, 2.99, 30.28], [1.36, 8.99, 30.16], [3.86, 1.25, 30.09], [1.33, 6.23, 31.66], [3.54, 3.74, 32.01], [1.15, 3.86, 31.84], [3.85, 6.02, 31.62], [2.46, 10.2, 53.4], [-0.0, 7.48, 53.23], [1.29, 8.9, 52.45], [3.73, 6.26, 52.31], [4.81, 9.85, 51.61], [2.44, 7.61, 51.36], [2.39, 10.17, 50.81], [4.84, 7.22, 50.5], [3.71, 8.88, 49.9], [1.31, 6.28, 49.58], [0.27, 9.7, 49.0], [2.68, 7.59, 48.61], [2.67, 10.16, 48.27], [0.34, 7.04, 47.82], [1.32, 8.89, 47.27], [3.68, 6.31, 46.95], [4.67, 9.62, 46.4], [2.32, 7.59, 45.89], [2.31, 10.17, 45.7], [4.7, 7.06, 45.2], [3.67, 8.87, 44.66], [1.33, 6.3, 44.33], [0.31, 9.64, 43.8], [2.7, 7.59, 43.3], [2.69, 10.17, 43.11], [0.34, 7.04, 42.59], [1.32, 8.89, 42.05], [3.68, 6.31, 41.72], [4.67, 9.62, 41.18], [2.32, 7.59, 40.66], [2.31, 10.17, 40.47], [4.7, 7.06, 39.97], [3.67, 8.87, 39.44], [1.33, 6.3, 39.1], [0.31, 9.64, 38.57], [2.7, 7.58, 38.12], [2.69, 10.17, 37.8], [0.33, 7.08, 37.41], [1.33, 8.84, 36.81], [3.75, 6.26, 36.5], [4.94, 9.96, 35.86], [2.54, 7.65, 35.57], [2.44, 10.19, 35.12], [0.02, 7.39, 34.91], [3.83, 8.86, 34.33], [1.46, 6.55, 33.75], [4.95, 9.86, 33.05], [3.03, 7.75, 32.93], [2.46, 5.04, 53.4], [-0.0, 2.32, 53.23], [1.29, 3.74, 52.45], [3.73, 1.1, 52.31], [4.81, 4.69, 51.61], [2.44, 2.45, 51.36], [2.39, 5.02, 50.81], [4.84, 2.06, 50.5], [3.71, 3.72, 49.9], [1.31, 1.12, 49.58], [0.27, 4.55, 49.0], [2.68, 2.43, 48.61], [2.67, 5.01, 48.27], [0.34, 1.89, 47.82], [1.32, 3.73, 47.27], [3.68, 1.15, 46.95], [4.67, 4.46, 46.4], [2.32, 2.43, 45.89], [2.31, 5.01, 45.7], [4.7, 1.9, 45.2], [3.67, 3.72, 44.66], [1.33, 1.14, 44.33], [0.31, 4.48, 43.8], [2.7, 2.43, 43.3], [2.69, 5.01, 43.11], [0.34, 1.89, 42.59], [1.32, 3.73, 42.05], [3.68, 1.15, 41.72], [4.67, 4.46, 41.18], [2.32, 2.43, 40.66], [2.31, 5.01, 40.47], [4.7, 1.9, 39.97], [3.67, 3.72, 39.44], [1.33, 1.14, 39.1], [0.31, 4.48, 38.57], [2.69, 2.43, 38.08], [2.65, 5.02, 37.79], [0.3, 1.93, 37.38], [1.28, 3.69, 36.8], [3.63, 1.25, 36.46], [4.7, 4.48, 36.01], [2.28, 2.52, 35.39], [2.53, 5.21, 34.87], [4.63, 2.05, 34.71], [3.75, 3.75, 34.06], [1.02, 0.9, 34.02], [0.17, 4.98, 33.59], [1.59, 1.73, 32.46]], "largest_force_eV_per_A": 0.042}, "notes_on_the_results": {"warnings": ["HfZrO₄'s bare levels, and so the dipole, are those of its partly filled plane, and may be far from a real surface's. So may the line-up, where the crystals hardly bond.", "The joined cell has rearranged, moving an atom of O in HfZrO₄ by 1.4 Å, and another search could end elsewhere.", "The crystals have begun to react or mix, and the values include that. These atoms have lost at least half of their shortest bonds to their own crystal, and are bonded to the other: 1 O of HfZrO₄ (from Hf to Ca)."]}, "run_times": ["structure search with the learned potential PET-MAD and D3 (180 atoms): 463 s on 16 vCPUs (AMD EPYC).", "r²SCAN+rVV10 potentials and edges of a bulk crystal in our DFT code, 2 runs (12 to 14 atoms): 5 to 9 s each on 16 vCPUs (AMD EPYC).", "HSE06 band edges of a bulk crystal in our DFT code, 2 runs (12 to 14 atoms): 10 to 15 s each on 16 vCPUs (AMD EPYC, Intel Xeon).", "r²SCAN+rVV10 relaxation of a slab in our DFT code, 5 runs (84 to 180 atoms): 77 to 1,144 s each on 16 vCPUs (AMD EPYC, Intel Xeon).", "r²SCAN+rVV10 single point of a slab in our DFT code, 5 runs (84 to 180 atoms): 50 to 361 s each on 16 vCPUs (Intel Xeon)."]}